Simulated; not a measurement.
{"material": "amorphous Si₅₈La₄₂ oxide", "family": "silicate, aluminate and oxynitride glasses", "design": {"Al": 0, "Mg": 0, "Sr": 0, "La": 42, "Y": 0, "Sc": 0, "Ta": 0, "Ti": 0, "nitrogen": 0}, "nominal_atomic_percent": {"Si": 20.79, "La": 15.05, "O": 64.16}, "method": "One small cell of this glass, which a learned potential quenched from the melt. r²SCAN in the DFT code relaxed the atoms without spin, in a cell whose volume the potential had set, and HSE06 was run on the result. A gap lies between a cell's highest filled and lowest empty levels at Γ, so tail and defect states count. The formation energy is from the elements' crystals and O₂ and N₂ molecules, with no correction. The quench is many orders of magnitude faster than any real melt's, and the glass has no hydrogen or pores, so a deposited film may be denser or lighter. This composition may crystallise or unmix when it is really melted.", "check_against_measurements": "None of these values has been checked against measurements.", "atoms_in_the_cell": {"La": 12, "O": 52, "Si": 17}, "shows_crystalline_order": false, "formation_energy_ev_per_atom": -3.291, "r2scan_gap_ev": 4.415, "hse06_gap_ev": 5.726, "relaxation": {"converged": true, "steps": 7, "energy_change_ev": -0.121, "largest_force_left_ev_per_angstrom": 0.041}, "structure_from_the_learned_potential": {"cubic_cell_side_angstrom": 10.628, "positions_angstrom": {"La": [[4.106, 9.401, 5.877], [3.216, 5.554, 9.368], [7.467, 6.523, 10.505], [0.258, 7.932, 7.422], [1.429, 10.438, 2.962], [4.295, 6.633, 2.57], [9.435, 2.017, 9.197], [0.463, 4.808, 1.357], [1.026, 3.975, 5.658], [7.339, 5.716, 6.069], [8.48, 0.66, 5.521], [7.829, 0.332, 1.675]], "O": [[1.881, 5.893, 3.199], [7.55, 2.234, 0.104], [2.523, 3.813, 0.362], [3.841, 6.909, 7.588], [5.305, 0.622, 2.244], [2.509, 1.619, 9.324], [6.643, 6.678, 2.345], [9.051, 3.14, 5.498], [8.366, 1.977, 3.27], [1.096, 6.42, 5.694], [9.086, 5.982, 1.69], [6.152, 4.631, 0.386], [4.755, 10.235, 0.001], [2.824, 1.192, 1.2], [2.002, 6.601, 0.602], [0.008, 3.611, 7.852], [5.918, 7.781, 6.186], [0.472, 2.271, 0.398], [4.504, 1.594, 7.494], [0.922, 5.953, 8.684], [3.028, 3.82, 7.93], [2.733, 8.705, 9.837], [5.155, 8.861, 8.5], [2.746, 8.807, 1.868], [9.521, 8.145, 9.275], [3.063, 7.874, 4.437], [10.451, 3.753, 3.381], [3.474, 0.348, 4.102], [0.438, 8.872, 0.703], [7.957, 4.686, 3.707], [4.891, 7.477, 0.115], [5.991, 0.153, 4.778], [6.432, 6.39, 8.283], [8.267, 8.666, 0.852], [9.399, 0.04, 10.447], [9.352, 8.859, 5.818], [9.408, 4.753, 9.856], [10.251, 0.528, 7.391], [8.604, 7.107, 4.099], [6.075, 3.353, 8.781], [5.759, 3.589, 6.23], [3.172, 3.724, 5.177], [1.976, 1.71, 6.766], [0.463, 0.706, 4.913], [4.956, 2.232, 0.203], [1.803, 9.715, 6.628], [9.291, 5.876, 7.357], [9.102, 9.776, 3.387], [0.474, 8.169, 3.857], [7.24, 1.549, 7.322], [5.106, 2.572, 3.903], [5.196, 5.258, 4.328]], "Si": [[9.57, 9.06, 10.585], [4.424, 0.898, 0.885], [10.197, 5.057, 8.464], [8.959, 3.355, 3.892], [5.362, 7.416, 7.67], [2.053, 2.287, 0.13], [5.926, 2.453, 7.441], [1.943, 8.207, 0.603], [1.656, 7.041, 4.307], [3.026, 2.237, 7.9], [6.244, 3.157, 10.414], [4.729, 3.835, 4.892], [8.038, 6.128, 2.884], [0.947, 0.465, 6.454], [4.389, 8.803, 9.964], [4.96, 0.968, 3.844], [9.509, 8.481, 4.258]]}}, "structure_relaxed_by_dft": {"cubic_cell_side_angstrom": 10.628, "positions_angstrom": {"La": [[4.118, 9.458, 5.922], [3.276, 5.527, 9.354], [7.466, 6.521, 10.468], [0.292, 7.937, 7.472], [1.462, 10.389, 3.007], [4.28, 6.62, 2.594], [9.448, 2.03, 9.208], [0.475, 4.841, 1.349], [1.027, 3.974, 5.656], [7.351, 5.633, 6.082], [8.494, 0.677, 5.515], [7.843, 0.324, 1.69]], "O": [[1.93, 5.912, 3.234], [7.55, 2.235, 0.122], [2.561, 3.829, 0.367], [3.774, 6.946, 7.566], [5.291, 0.594, 2.212], [2.459, 1.644, 9.332], [6.639, 6.698, 2.328], [8.973, 3.231, 5.515], [8.404, 1.972, 3.304], [1.071, 6.425, 5.699], [9.088, 6.01, 1.672], [6.124, 4.63, 0.35], [4.743, 10.246, 10.579], [2.827, 1.205, 1.196], [2.073, 6.588, 0.625], [0.002, 3.608, 7.857], [5.886, 7.771, 6.16], [0.481, 2.344, 0.436], [4.485, 1.56, 7.524], [0.911, 5.945, 8.733], [3.053, 3.808, 7.908], [2.742, 8.681, 9.824], [5.159, 8.846, 8.469], [2.782, 8.81, 1.854], [9.495, 8.179, 9.289], [3.042, 7.929, 4.46], [10.43, 3.802, 3.403], [3.477, 0.375, 4.112], [0.461, 8.823, 0.7], [7.92, 4.692, 3.659], [4.924, 7.49, 0.095], [5.991, 0.156, 4.743], [6.343, 6.319, 8.259], [8.278, 8.695, 0.882], [9.461, 0.061, 10.537], [9.393, 8.85, 5.833], [9.379, 4.726, 9.853], [10.244, 0.553, 7.385], [8.603, 7.105, 4.096], [6.116, 3.325, 8.763], [5.735, 3.527, 6.218], [3.157, 3.655, 5.105], [1.964, 1.717, 6.78], [0.459, 0.751, 4.916], [4.951, 2.234, 0.176], [1.791, 9.73, 6.609], [9.279, 5.87, 7.381], [9.113, 9.782, 3.417], [0.471, 8.167, 3.841], [7.212, 1.482, 7.312], [5.142, 2.57, 3.857], [5.186, 5.244, 4.358]], "Si": [[9.58, 9.068, 10.615], [4.417, 0.9, 0.858], [10.194, 5.048, 8.482], [8.94, 3.385, 3.903], [5.318, 7.386, 7.627], [2.06, 2.316, 0.145], [5.916, 2.406, 7.44], [1.976, 8.193, 0.598], [1.66, 7.054, 4.338], [3.014, 2.232, 7.912], [6.254, 3.152, 10.398], [4.716, 3.796, 4.874], [8.037, 6.14, 2.867], [0.94, 0.479, 6.45], [4.4, 8.795, 9.936], [4.964, 0.971, 3.809], [9.511, 8.474, 4.277]]}}, "run_times": ["a learned potential's quench at 7 K/ps in LAMMPS, 4 melts to a run, 4 runs (399 atoms): 3,653 to 3,701 s each on 4 vCPUs (AMD EPYC).", "a learned potential's quench of 6 small cells in LAMMPS (81 atoms): 197 s on 4 vCPUs (AMD EPYC).", "r²SCAN relaxation, 6 runs (78 to 81 atoms): 54 to 77 s each on 16 vCPUs (Intel Xeon).", "r²SCAN single point, 6 runs (78 to 81 atoms): 9 to 15 s each on 16 vCPUs (Intel Xeon).", "HSE06 single point, 6 runs (78 to 81 atoms): 19 to 38 s each on 16 vCPUs (Intel Xeon)."]}